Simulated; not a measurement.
{"series": "Ordered monolayers: R–PO(OH)₂ → RPO₃H* + ½ H₂; bare Co(0001); 3.81 molecules per nm²", "what_changes": "the tail", "about": "These values are gathered from the members' own records, and the series may have further members that aren't given here. A pair of members is compared in the methods that have both. The methods disagree on it if two put it in opposite orders, each by more than any stated margin, and it's otherwise too close to tell if one is within that margin. Signs are counted likewise. A percentage is null where the mean size is within the margin. Agreement between methods doesn't show that they're right.", "quantities": [{"quantity": "the energy of the equation, per molecule, in eV", "methods_and_checks": ["Plane-wave PAW DFT in VASP 6.6.1, at 0 K with no vibrations. rev-vdW-DF2 relaxed the structures, and r²SCAN+rVV10, optB88-vdW and BEEF-vdW are single points on those. These calculations missed our marks against measured monolayers, as their changes of work function are off by 69 to 87%, mostly too negative, and their energies are unchecked. A second, harder search of 55 random layers found a packing over 0.1 eV lower for 3 of them, by up to 0.3 eV (16%). It moved their changes of work function, which depend strongly on the packing, by about 0.14 eV (12%) on average, and by up to 1.6 eV."], "members": [{"member": "R = ethyl", "rev-vdW-DF2": -1.78, "r²SCAN+rVV10": -1.97, "optB88-vdW": -1.94, "BEEF-vdW": -1.2}, {"member": "R = butyl", "rev-vdW-DF2": -1.9, "r²SCAN+rVV10": -2.13, "optB88-vdW": -2.14, "BEEF-vdW": -1.3}, {"member": "R = 1H,1H,2H,2H-perfluorohexyl", "rev-vdW-DF2": -2.13, "r²SCAN+rVV10": -2.42, "optB88-vdW": -2.54, "BEEF-vdW": -1.67}, {"member": "R = phenyl", "note": "Not every molecule has a bond to the face, going by distances. A ring has leant over, and binds the metal through its own carbons, so its values are unlike an upright layer's, which in BEEF-vdW is often the lower. A proton has passed between the cell's heads, which hold 0 and 2 acidic H, so the equation gives only their average form.", "rev-vdW-DF2": -2.13, "r²SCAN+rVV10": -2.15, "optB88-vdW": -2.2, "BEEF-vdW": -1.18}, {"member": "R = benzyl", "rev-vdW-DF2": -2.13, "r²SCAN+rVV10": -2.28, "optB88-vdW": -2.39, "BEEF-vdW": -1.47}, {"member": "R = octyl", "rev-vdW-DF2": -2.22, "r²SCAN+rVV10": -2.47, "optB88-vdW": -2.6, "BEEF-vdW": -1.49}, {"member": "R = 11-aminoundecyl", "rev-vdW-DF2": -2.55, "r²SCAN+rVV10": -2.84, "optB88-vdW": -3.07, "BEEF-vdW": -1.63}, {"member": "R = 11-hydroxyundecyl", "rev-vdW-DF2": -2.57, "r²SCAN+rVV10": -2.82, "optB88-vdW": -3.09, "BEEF-vdW": -1.73}, {"member": "R = undec-10-enyl", "rev-vdW-DF2": -2.44, "r²SCAN+rVV10": -2.7, "optB88-vdW": -2.91, "BEEF-vdW": -1.62}, {"member": "R = undecyl", "rev-vdW-DF2": -2.47, "r²SCAN+rVV10": -2.72, "optB88-vdW": -2.96, "BEEF-vdW": -1.56}, {"member": "R = 12,12,12-trifluorododecyl", "rev-vdW-DF2": -2.56, "r²SCAN+rVV10": -2.85, "optB88-vdW": -3.12, "BEEF-vdW": -1.66}, {"member": "R = biphenyl-4-yl", "rev-vdW-DF2": -2.27, "r²SCAN+rVV10": -2.42, "optB88-vdW": -2.6, "BEEF-vdW": -1.67}, {"member": "R = dodecyl", "rev-vdW-DF2": -2.54, "r²SCAN+rVV10": -2.82, "optB88-vdW": -3.07, "BEEF-vdW": -1.65}, {"member": "R = octadecyl", "rev-vdW-DF2": -3.04, "r²SCAN+rVV10": -3.31, "optB88-vdW": -3.79, "BEEF-vdW": -1.91}], "agreement": {"margin": 0.1, "all methods": {"on_each_member's_sign": {"agree": 14, "disagree": 0}, "on_each_pair's_order": {"agree": 52, "disagree": 3, "too_close_to_tell": 36}}, "r²SCAN+rVV10 against rev-vdW-DF2": {"on_each_member's_sign": {"agree": 14, "disagree": 0}, "on_each_pair's_order": {"agree": 70, "disagree": 0, "too_close_to_tell": 21}, "mean_difference": -0.226, "mean_absolute_difference_as_percent_of_the_mean_size": 9.7, "mean_absolute_difference_in_changes_between_members_as_percent_of_their_mean_size": 21.4}, "optB88-vdW against rev-vdW-DF2": {"on_each_member's_sign": {"agree": 14, "disagree": 0}, "on_each_pair's_order": {"agree": 70, "disagree": 0, "too_close_to_tell": 21}, "mean_difference": -0.406, "mean_absolute_difference_as_percent_of_the_mean_size": 17.4, "mean_absolute_difference_in_changes_between_members_as_percent_of_their_mean_size": 56.7}, "BEEF-vdW against rev-vdW-DF2": {"on_each_member's_sign": {"agree": 14, "disagree": 0}, "on_each_pair's_order": {"agree": 52, "disagree": 3, "too_close_to_tell": 36}, "mean_difference": 0.785, "mean_absolute_difference_as_percent_of_the_mean_size": 33.6, "mean_absolute_difference_in_changes_between_members_as_percent_of_their_mean_size": 58.2}}}, {"quantity": "the change of work function, in eV", "methods_and_checks": ["Plane-wave PAW DFT in VASP 6.6.1, at 0 K with no vibrations. rev-vdW-DF2 relaxed the structures, and r²SCAN+rVV10, optB88-vdW and BEEF-vdW are single points on those. These calculations missed our marks against measured monolayers, as their changes of work function are off by 69 to 87%, mostly too negative, and their energies are unchecked. A second, harder search of 55 random layers found a packing over 0.1 eV lower for 3 of them, by up to 0.3 eV (16%). It moved their changes of work function, which depend strongly on the packing, by about 0.14 eV (12%) on average, and by up to 1.6 eV."], "members": [{"member": "R = ethyl", "rev-vdW-DF2": -1.57, "r²SCAN+rVV10": -1.65, "optB88-vdW": -1.51, "BEEF-vdW": -1.41}, {"member": "R = butyl", "rev-vdW-DF2": -1.51, "r²SCAN+rVV10": -1.59, "optB88-vdW": -1.45, "BEEF-vdW": -1.35}, {"member": "R = 1H,1H,2H,2H-perfluorohexyl", "rev-vdW-DF2": -0.32, "r²SCAN+rVV10": -0.37, "optB88-vdW": -0.26, "BEEF-vdW": -0.11}, {"member": "R = phenyl", "note": "Not every molecule has a bond to the face, going by distances. A ring has leant over, and binds the metal through its own carbons, so its values are unlike an upright layer's, which in BEEF-vdW is often the lower. A proton has passed between the cell's heads, which hold 0 and 2 acidic H, so the equation gives only their average form.", "rev-vdW-DF2": 0.59, "r²SCAN+rVV10": 0.54, "optB88-vdW": 0.62, "BEEF-vdW": 0.77}, {"member": "R = benzyl", "rev-vdW-DF2": -1.84, "r²SCAN+rVV10": -1.89, "optB88-vdW": -1.78, "BEEF-vdW": -1.65}, {"member": "R = octyl", "rev-vdW-DF2": -1.47, "r²SCAN+rVV10": -1.55, "optB88-vdW": -1.43, "BEEF-vdW": -1.32}, {"member": "R = 11-aminoundecyl", "rev-vdW-DF2": -2.45, "r²SCAN+rVV10": -2.55, "optB88-vdW": -2.4, "BEEF-vdW": -2.27}, {"member": "R = 11-hydroxyundecyl", "rev-vdW-DF2": -1.71, "r²SCAN+rVV10": -1.79, "optB88-vdW": -1.66, "BEEF-vdW": -1.53}, {"member": "R = undec-10-enyl", "rev-vdW-DF2": -1.3, "r²SCAN+rVV10": -1.37, "optB88-vdW": -1.25, "BEEF-vdW": -1.14}, {"member": "R = undecyl", "rev-vdW-DF2": -1.5, "r²SCAN+rVV10": -1.59, "optB88-vdW": -1.46, "BEEF-vdW": -1.35}, {"member": "R = 12,12,12-trifluorododecyl", "rev-vdW-DF2": -0.17, "r²SCAN+rVV10": -0.24, "optB88-vdW": -0.12, "BEEF-vdW": -0.01}, {"member": "R = biphenyl-4-yl", "rev-vdW-DF2": -2.36, "r²SCAN+rVV10": -2.43, "optB88-vdW": -2.31, "BEEF-vdW": -2.16}, {"member": "R = dodecyl", "rev-vdW-DF2": -1.48, "r²SCAN+rVV10": -1.56, "optB88-vdW": -1.43, "BEEF-vdW": -1.33}, {"member": "R = octadecyl", "rev-vdW-DF2": -1.5, "r²SCAN+rVV10": -1.58, "optB88-vdW": -1.45, "BEEF-vdW": -1.34}], "agreement": {"margin": 0.3, "all methods": {"on_each_member's_sign": {"agree": 12, "disagree": 0, "too_close_to_tell": 2}, "on_each_pair's_order": {"agree": 58, "disagree": 0, "too_close_to_tell": 33}}, "r²SCAN+rVV10 against rev-vdW-DF2": {"on_each_member's_sign": {"agree": 13, "disagree": 0, "too_close_to_tell": 1}, "on_each_pair's_order": {"agree": 58, "disagree": 0, "too_close_to_tell": 33}, "mean_difference": -0.0736, "mean_absolute_difference_as_percent_of_the_mean_size": 5.2, "mean_absolute_difference_in_changes_between_members_as_percent_of_their_mean_size": 1.9}, "optB88-vdW against rev-vdW-DF2": {"on_each_member's_sign": {"agree": 12, "disagree": 0, "too_close_to_tell": 2}, "on_each_pair's_order": {"agree": 60, "disagree": 0, "too_close_to_tell": 31}, "mean_difference": 0.05, "mean_absolute_difference_as_percent_of_the_mean_size": 3.5, "mean_absolute_difference_in_changes_between_members_as_percent_of_their_mean_size": 1.1}, "BEEF-vdW against rev-vdW-DF2": {"on_each_member's_sign": {"agree": 12, "disagree": 0, "too_close_to_tell": 2}, "on_each_pair's_order": {"agree": 58, "disagree": 0, "too_close_to_tell": 33}, "mean_difference": 0.171, "mean_absolute_difference_as_percent_of_the_mean_size": 12.1, "mean_absolute_difference_in_changes_between_members_as_percent_of_their_mean_size": 2.5}}}]}